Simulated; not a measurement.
{"property": "segregation of a dopant, solute or vacancy to a planar fault", "host": "Ag", "host_structure": "fcc", "fault": "top of the slip by 1/6[1 1 -2] on (1 1 1)", "guest": "Os on a site of Ag", "series": ["Guests on sites of Ag at the top of the slip by 1/6[1 1 -2] on (1 1 1) in fcc Ag"], "definition": "A segregation energy is that of the cell with the guest at a site, less that with it at the reference, 10.7 Å from the fault's middle. A negative one means that the fault binds the guest. The crystal has slipped by 0.52 of the vector, where its energy is highest, so a negative one lowers the barrier to slip.", "method": "r²SCAN, with plane waves and PAW, in a fixed periodic cell of 108 sites, in which the faults lie 21 Å apart and the guest 10.1 Å from its images. The learned potential PET-MAD, which knows no charge, relaxed 15 starts, with the guest or its neighbours pushed off each site. r²SCAN relaxed every atom, from each ideal site, keeping each start's symmetry, with each atomic plane's centre held sideways. The plane waves faded out smoothly about a cutoff of 540 eV, with Gaussian smearing of 0.2 eV, and energies are taken to zero width. It was relaxed on 4×4×1 k-points, and its energy is on 6×6×2. The DFT code's search for lower electronic states ran on each final structure, on the coarser mesh, and included magnetic ones. PBEsol and RPBE repeated the main sites as single points on r²SCAN's structures, at 330 and 330 eV. The structures were scaled by 0.988 for PBEsol and 1.026 for RPBE, which brings the pure host to that functional's own volume. There is no spin–orbit coupling, and no vibration or temperature. Neighbours are listed out to 3.54 Å, or to 1.22 times the nearest one's distance if that is more.", "known_errors": "These segregation energies haven't been checked against measurements. Wider or longer cells, or denser k-meshes, moved the energies of ten substitutional solutes in nonmagnetic elemental metals by 0.005 eV (5%) on average, and at most by 0.02. Larger cells weren't tried in compounds. A search with three times the starts and no symmetry changed one of 13 cases drawn at random, none of them an interstitial, by over 0.01 eV. That was Ni in TiN, by 0.06, which can leave its site in several directions. A metal's expansion is an estimate, corrected by the finer mesh's stress and a guessed stiffness, and can differ by 0.05 Å from its relaxed structure's.", "doubts": ["Some of these results are doubtful; see the notes after them."], "segregation_energy_on_the_site_nearest_the_fault's_middle_eV": {"r2SCAN": 0.092, "PBEsol": 0.117, "RPBE": 0.098}, "agreement": "The methods agree on the sign. They span 0.025, or 24% of their mean size.", "lowest_site_near_the_fault": {"height_ang": -5.96, "segregation_energy_eV": {"r2SCAN": 0.001, "PBEsol": 0.003, "RPBE": -0.001}}, "sites": [{"height_ang": -1.22, "segregation_energy_eV": {"r2SCAN": 0.092, "PBEsol": 0.117, "RPBE": 0.098}, "r2SCAN": {"without_the_guest": {"neighbours_ang": "2 Ag at 2.839, 9 Ag at 2.904, 1 Ag at 3.479, 1 Ag at 3.527", "bader_charge_e": 0.0}, "neighbours_ang": "2 Ag at 2.796, 2 Ag at 2.849, 2 Ag at 2.860, 3 Ag at 2.867, 2 Ag at 2.874, 1 Ag at 3.496, 1 Ag at 3.516", "move_off_the_site_ang": 0.02, "bader_charge_e": -0.2, "moment_muB": 1.02, "segregation_on_the_coarser_mesh_eV": 0.082}}, {"height_ang": -3.59, "segregation_energy_eV": {"r2SCAN": 0.019, "PBEsol": 0.025, "RPBE": 0.015}, "r2SCAN": {"without_the_guest": {"neighbours_ang": "12 Ag at 2.903", "bader_charge_e": 0.0}, "neighbours_ang": "5 Ag at 2.860, 7 Ag at 2.866", "move_off_the_site_ang": 0.0, "bader_charge_e": -0.2, "moment_muB": 0.89, "segregation_on_the_coarser_mesh_eV": 0.023}}, {"height_ang": -5.96, "segregation_energy_eV": {"r2SCAN": 0.001, "PBEsol": 0.003, "RPBE": -0.001}, "r2SCAN": {"without_the_guest": {"neighbours_ang": "12 Ag at 2.903", "bader_charge_e": 0.0}, "neighbours_ang": "6 Ag at 2.860, 6 Ag at 2.866", "move_off_the_site_ang": 0.0, "bader_charge_e": -0.21, "moment_muB": 0.84, "segregation_on_the_coarser_mesh_eV": 0.009}}, {"height_ang": -8.33, "segregation_energy_eV": {"r2SCAN": 0.002}, "r2SCAN": {"without_the_guest": {"neighbours_ang": "12 Ag at 2.903", "bader_charge_e": 0.0}, "neighbours_ang": "6 Ag at 2.860, 6 Ag at 2.866", "move_off_the_site_ang": 0.0, "bader_charge_e": -0.21, "moment_muB": 0.85, "segregation_on_the_coarser_mesh_eV": 0.003}}, {"height_ang": -10.7, "role": "the reference", "stands_at_eV": 0.0, "r2SCAN": {"without_the_guest": {"neighbours_ang": "12 Ag at 2.903", "bader_charge_e": 0.0}, "neighbours_ang": "6 Ag at 2.860, 6 Ag at 2.866", "move_off_the_site_ang": 0.0, "bader_charge_e": -0.21, "moment_muB": 0.85}}], "change_in_the_fault's_energy_for_each_percent_of_those_sites_mJ_per_m2": {"about": "It's an estimate for dilute guests spread at random, with no segregation. One part sums the energies on the 6 atomic planes of Ag nearest the fault, and is uncertain by about 0.7, from the reference alone. The other is from the fault's own stress, as each per cent changes the lattice by −0.082%, taken as alike along all axes.", "r2SCAN": 4.3, "its_parts": {"from_the_sites": 4.9, "from_the_lattice": -0.6}}, "relaxation_volume_at_the_reference_from_the_cell's_pressure_r2SCAN_ang3": -4.3, "clean_fault_r2SCAN": {"energy_mJ_per_m2": 103, "expansion_along_the_normal_ang": 0.07, "volume_for_each_site_ang3": 17.36}, "perfect_crystal_r2SCAN": {"space_group": "Fm-3m (225)", "unstrained_cell_to_which_the_indices_refer": {"a_ang": 4.105, "b_ang": 4.105, "c_ang": 4.105, "alpha": 90.0, "beta": 90.0, "gamma": 90.0}, "bulk_modulus_at_fixed_shape_and_sites_GPa": 103}, "structures_r2SCAN": {"about": "The atoms are those nearest the guest, in Å from it, with z along the fault's normal.", "cell_ang": [[8.708, -5.028, 0.0], [0.0, 10.055, 0.0], [0.755, 0.436, 21.407]], "at_a_height_of_-1.22_ang": ["Os 0.000 0.000 0.000", "Ag 0.730 -1.234 2.400", "Ag -0.704 1.249 2.400", "Ag 1.413 2.474 0.012", "Ag 2.849 -0.013 0.012", "Ag 1.422 -0.835 -2.337", "Ag -0.012 1.649 -2.337", "Ag -1.442 -0.833 -2.332", "Ag -1.436 -2.483 0.013", "Ag -2.868 -0.002 0.013", "Ag 1.424 -2.497 -0.002", "Ag -1.451 2.481 -0.002", "Ag -2.160 -1.247 2.449", "Ag 2.192 1.266 2.440", "Ag 2.905 1.677 -2.365", "Ag -0.012 -3.374 -2.369", "Ag -2.928 1.676 -2.369", "Ag -0.707 -3.762 2.445", "Ag -3.611 1.268 2.445", "Ag 3.648 -1.249 2.445", "Ag 0.743 3.784 2.445", "Ag -0.704 -0.407 4.805", "Ag 2.196 -3.757 2.433", "Ag -2.156 3.781 2.433", "Ag 1.441 0.832 -4.723", "Ag 4.336 2.504 0.012", "Ag -0.011 -1.683 -4.725", "Ag -1.463 0.832 -4.725", "Ag 2.885 -3.359 -2.359", "Ag -1.466 4.178 -2.359"], "at_the_reference": ["Os 0.000 0.000 0.000", "Ag 0.000 -1.653 2.334", "Ag 1.431 -0.826 -2.334", "Ag -1.431 0.826 2.334", "Ag 0.000 1.653 -2.334", "Ag 1.432 0.827 2.335", "Ag -1.432 -0.827 -2.335", "Ag 1.434 2.482 0.000", "Ag 2.866 0.001 0.000", "Ag -1.434 -2.482 0.000", "Ag 1.433 -2.482 0.000", "Ag -2.866 -0.001 0.000", "Ag -1.433 2.482 0.000", "Ag 0.001 -3.369 -2.374", "Ag 2.917 -1.685 2.374", "Ag -2.917 1.685 -2.374", "Ag -0.001 3.369 2.374", "Ag 2.918 1.685 -2.375", "Ag -2.918 -1.685 2.375", "Ag 1.451 0.838 -4.728", "Ag -1.451 -0.838 4.728", "Ag 1.451 -0.838 4.727", "Ag 0.001 -1.676 -4.727", "Ag -0.001 1.676 4.727", "Ag -1.451 0.838 -4.727", "Ag 2.894 3.350 2.361", "Ag -4.349 -0.831 -2.361", "Ag 4.349 0.831 2.361", "Ag -2.894 -3.350 -2.361", "Ag 1.454 -4.182 2.362"]}, "notes_on_the_results": {"doubts": ["In PBEsol the largest moments at the main sites are 0, 0, 0 and 0 μB, unlike r²SCAN's, so its energies are of another magnetic state.", "In RPBE the largest moments at the main sites are 0, 0.27, 0 and 0 μB, unlike r²SCAN's, so its energies are of another magnetic state."]}, "run_times": ["r²SCAN relaxation of the perfect crystal, in the DFT code (1 atoms): 11 s on 8 vCPUs (AMD EPYC).", "r²SCAN single points of the perfect crystal, in the DFT code (9 atoms): 43 s on 8 vCPUs (AMD EPYC).", "r²SCAN relaxations and single points along a slip, in the DFT code, 2 runs (9 atoms): 97 to 761 s each on 16 vCPUs (AMD EPYC).", "a search of a guest's sites and forms on the learned potential PET-MAD (108 atoms): 53 s on 16 vCPUs (AMD EPYC).", "r²SCAN runs of the wide cell without a guest, in the DFT code, 2 runs (108 atoms): 150 to 490 s each on 16 vCPUs (AMD EPYC, Intel Xeon 6975P-C).", "r²SCAN relaxation and single point of a guest at one site, in the DFT code (108 atoms): 160 s on one H100.", "r²SCAN relaxation and single point of a guest at one site, in the DFT code, 4 runs (108 atoms): 5,425 to 7,748 s each on 16 vCPUs (AMD EPYC, Intel Xeon, Intel Xeon 6975P-C).", "PBEsol search for the perfect crystal's volume, in the DFT code (1 atoms): 5 s on 8 vCPUs (AMD EPYC).", "PBEsol single points on r²SCAN's structures, in the DFT code, 4 runs (108 atoms): 453 to 687 s each on 16 vCPUs (AMD EPYC 9755, Intel Xeon 6975P-C).", "RPBE search for the perfect crystal's volume, in the DFT code (1 atoms): 6 s on 8 vCPUs (AMD EPYC).", "RPBE single points on r²SCAN's structures, in the DFT code, 4 runs (108 atoms): 1,108 to 2,693 s each on 16 vCPUs (AMD EPYC 9755, Intel Xeon, Intel Xeon 6975P-C)."]}